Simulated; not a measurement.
{"title": "Ordered monolayers of R–SO₃H (R = octadecyl) on bare Au(111)", "method": "Plane-wave PAW DFT in VASP 6.6.1, at 0 K with no vibrations. rev-vdW-DF2 relaxed the structures, and r²SCAN+rVV10, optB88-vdW and BEEF-vdW are single points on those. The three vdW-DFs use VASP's recommended PAW datasets at 500 eV, and r²SCAN+rVV10 harder ones at 600 eV. The single points have real-space projectors, a dipole correction and on a metal a finer mesh of k-points than the relaxations. Smearing is Gaussian, of 0.15 eV on a metal and otherwise 0.03, and energies are extrapolated to none. At each density, rigid molecules with extended chains were packed from random starts, the learned potential PET-MAD-S with D3 relaxed and varied the best of those, and DFT relaxed the lowest few. The free molecule is the lowest of up to four conformers, with its chain extended.", "known_errors": "This kind of calculation missed our marks against measured monolayers, each of which was compared at its measured density, or else at the one with the lowest energy per molecule. For 33 layers the change of work function was off by 0.5 to 0.6 eV (69 to 87%, by the functional), mostly too negative, which is about as poor as guessing one value. Only 8 of those were measured from a clean face, and there rev-vdW-DF2 was off by 0.4 eV (56%). The tilts of 22 were off by 23° (109%), mostly too large. The thicknesses of 13 were off by 18%, and the densities of 18 by 19%, both mostly too small. The energies are unchecked. A second, harder search of 55 random layers found a packing over 0.1 eV lower for 3 of them, by up to 0.3 eV (16%). It moved their changes of work function, which depend strongly on the packing, by about 0.14 eV (12%) on average, and by up to 1.6 eV. Finer k-points moved 16 layers' energies by at most 0.02 eV (0.3% on average). The layer is a perfect crystal with at most three molecules in its cell, on a flat face. So small a cell can space the heads unevenly, which overstates a layer's crowding. A real layer has disordered chains, domains and pinholes, and may rebuild the face, as thiolates do on Cu, Ag and Au by binding adatoms. The search started from the stated form of the head, with acidic protons free to move, so another form may be lower. No barrier to forming the layer, or to its falling apart, was calculated. The energies leave out the entropy that a gas loses on binding, and any solvent, so they don't by themselves say which density forms. ", "face": {"name": "bare Au(111)", "made": "The slab was cut from the bulk crystal, with 4 atomic layers. The lowest 2 are held at the bulk's places. It keeps the lattice constants of r²SCAN+rVV10, and was relaxed again in each layer's own cell.", "caveat": "The slab lacks the real face's herringbone reconstruction."}, "molecule": {"formula": "C₁₈H₃₈O₃S", "smiles": "OS(=O)(=O)CCCCCCCCCCCCCCCCCC", "R": "octadecyl"}, "equation": "R–SO₃H → RSO₃* + ½ H₂", "notation": "* marks what is on the face, and a negative energy is downhill from the clean face and the gas. A tilt is from the face's normal, and the thickness runs from the clean face's highest atom to each molecule's highest, both other than H, and is averaged over the cell's molecules. The change of work function is that of the vacuum level over the face, against that under the slab.", "layers": [{"molecules_per_nm²": 4.58, "area_per_molecule_Å²": 21.8, "molecules_in_the_cell": 1, "k_points": "9×9", "energy_of_the_equation_per_molecule_eV": {"rev-vdW-DF2": -1.59, "r²SCAN+rVV10": -1.81, "optB88-vdW": -2.34, "BEEF-vdW": -0.9}, "energy_per_area_in_rev-vdW-DF2_eV_per_nm²": -7.3, "change_of_work_function_eV": {"rev-vdW-DF2": -1.43, "r²SCAN+rVV10": -1.3, "optB88-vdW": -1.39, "BEEF-vdW": -1.16}, "work_function_of_the_clean_slab_eV": {"rev-vdW-DF2": 5.44, "r²SCAN+rVV10": 5.25, "optB88-vdW": 5.46, "BEEF-vdW": 5.33}, "tilt_of_each_tail_degrees": [39], "thickness_Å": 21.2, "gauche_bonds_within_the_cell's_tails": 0, "each_molecule's_bonds_to_the_face_Å": ["O–Au 2.25, O–Au 2.35"], "packings_relaxed_with_the_potential": 73, "DFT's_other_packings_above_it_eV_per_molecule": [0.0, 0.0]}, {"molecules_per_nm²": 3.92, "area_per_molecule_Å²": 25.5, "molecules_in_the_cell": 2, "k_points": "4×9", "energy_of_the_equation_per_molecule_eV": {"rev-vdW-DF2": -1.51, "r²SCAN+rVV10": -1.69, "optB88-vdW": -2.23, "BEEF-vdW": -0.83}, "energy_per_area_in_rev-vdW-DF2_eV_per_nm²": -5.9, "change_of_work_function_eV": {"rev-vdW-DF2": -0.12, "r²SCAN+rVV10": 0.04, "optB88-vdW": -0.07, "BEEF-vdW": 0.13}, "work_function_of_the_clean_slab_eV": {"rev-vdW-DF2": 5.49, "r²SCAN+rVV10": 5.3, "optB88-vdW": 5.51, "BEEF-vdW": 5.39}, "tilt_of_each_tail_degrees": [47, 47], "thickness_Å": 18.9, "gauche_bonds_within_the_cell's_tails": 0, "each_molecule's_bonds_to_the_face_Å": ["O–Au 2.24, O–Au 2.27", "O–Au 2.34, O–Au 2.34"], "packings_relaxed_with_the_potential": 80, "DFT's_other_packings_above_it_eV_per_molecule": [0.08, 0.13]}, {"molecules_per_nm²": 3.43, "area_per_molecule_Å²": 29.1, "molecules_in_the_cell": 1, "k_points": "7×8", "energy_of_the_equation_per_molecule_eV": {"rev-vdW-DF2": -1.5, "r²SCAN+rVV10": -1.6, "optB88-vdW": -2.22, "BEEF-vdW": -1.01}, "energy_per_area_in_rev-vdW-DF2_eV_per_nm²": -5.1, "change_of_work_function_eV": {"rev-vdW-DF2": 0.7, "r²SCAN+rVV10": 0.87, "optB88-vdW": 0.77, "BEEF-vdW": 0.94}, "work_function_of_the_clean_slab_eV": {"rev-vdW-DF2": 5.45, "r²SCAN+rVV10": 5.26, "optB88-vdW": 5.46, "BEEF-vdW": 5.34}, "tilt_of_each_tail_degrees": [52], "thickness_Å": 17.5, "gauche_bonds_within_the_cell's_tails": 0, "each_molecule's_bonds_to_the_face_Å": ["O–Au 2.26, O–Au 2.30"], "packings_relaxed_with_the_potential": 80, "DFT's_other_packings_above_it_eV_per_molecule": [0.01, 0.07]}], "between_the_densities": {"molecules_per_nm²_with_the_lowest_energy_per_molecule": {"rev-vdW-DF2": 4.58, "r²SCAN+rVV10": 4.58, "optB88-vdW": 4.58, "BEEF-vdW": 3.43}, "one_density_is_within_0.05_eV_of_the_lowest_in_every_method": false, "energy_of_each_added_molecule_eV": {"from 3.43 to 3.92 per nm²": {"rev-vdW-DF2": -1.6, "r²SCAN+rVV10": -2.3, "optB88-vdW": -2.3, "BEEF-vdW": 0.4}, "from 3.92 to 4.58 per nm²": {"rev-vdW-DF2": -2.1, "r²SCAN+rVV10": -2.5, "optB88-vdW": -3.0, "BEEF-vdW": -1.3}}, "note": "An added molecule's energy is a small difference between two layers, which magnifies their errors several times."}, "structure_of_one_layer": {"molecules_per_nm²": 4.58, "cell_Å": [[-0.0, 5.022, 0.0], [-4.349, -2.511, 0.0], [0.0, 0.0, 54.0]], "atoms_Å": ["Au -2.90 1.67 1.00 held", "Au -1.45 0.84 3.37 held", "Au 0.00 -0.01 5.75", "Au -2.89 1.67 8.16", "Au -1.45 -0.84 1.00 held", "Au 0.00 3.35 3.37 held", "Au -2.90 0.00 5.76", "Au -1.46 -0.85 8.13", "Au 0.00 1.67 1.00 held", "Au -2.90 -1.67 3.37 held", "Au -1.45 2.51 5.76", "Au 0.00 1.69 8.07", "O 1.15 4.41 10.75", "S -0.11 5.15 10.89", "O -0.07 6.52 10.32", "O -1.30 4.38 10.46", "C -0.40 5.49 12.63", "C 0.66 6.42 13.22", "C 0.23 6.91 14.61", "C 1.23 7.87 15.25", "C 0.77 8.40 16.61", "C 1.76 9.36 17.26", "C 1.28 9.91 18.60", "C 2.27 10.87 19.26", "C 1.78 11.42 20.60", "C 2.77 12.39 21.26", "C 2.27 12.94 22.59", "C 3.26 13.91 23.25", "C 2.76 14.46 24.59", "C 3.74 15.42 25.26", "C 3.24 15.95 26.60", "C 4.21 16.90 27.29", "C 3.71 17.42 28.64", "C 4.69 18.36 29.33", "H -0.46 4.51 13.14", "H -1.40 5.95 12.63", "H 0.80 7.27 12.54", "H 1.63 5.89 13.28", "H 0.07 6.04 15.28", "H -0.75 7.41 14.53", "H 2.21 7.36 15.36", "H 1.41 8.72 14.57", "H -0.21 8.90 16.49", "H 0.59 7.55 17.29", "H 2.74 8.86 17.39", "H 1.95 10.21 16.57", "H 1.08 9.06 19.29", "H 0.31 10.42 18.47", "H 2.48 11.71 18.57", "H 3.24 10.35 19.41", "H 1.57 10.58 21.29", "H 0.81 11.94 20.45", "H 3.74 11.87 21.41", "H 2.98 13.23 20.56", "H 2.06 12.10 23.28", "H 1.31 13.46 22.44", "H 4.23 13.39 23.41", "H 3.47 14.75 22.57", "H 2.55 13.61 25.28", "H 1.79 14.97 24.44", "H 4.71 14.90 25.41", "H 3.95 16.26 24.58", "H 3.02 15.10 27.27", "H 2.27 16.47 26.45", "H 4.42 17.76 26.62", "H 5.18 16.39 27.43", "H 2.74 17.93 28.49", "H 3.49 16.55 29.30", "H 4.91 19.23 28.70", "H 5.65 17.85 29.54", "H 4.30 18.72 30.29"]}, "run_times": ["rev-vdW-DF2 relaxation of a molecule in VASP, with the learned potential PET-MAD-S choosing the steps, 3 runs (60 atoms): 833 to 1,070 s each on 32 vCPUs (AMD EPYC).", "single points of a molecule in VASP, in rev-vdW-DF2, optB88-vdW, BEEF-vdW (60 atoms): 626 s on 32 vCPUs (AMD EPYC).", "single points of a molecule in VASP, in r²SCAN+rVV10 (60 atoms): 760 s on 32 vCPUs (AMD EPYC).", "rev-vdW-DF2 relaxation of a molecule in VASP, with the learned potential PET-MAD-S choosing the steps (2 atoms): 160 s on 8 vCPUs (AMD EPYC).", "single points of a molecule in VASP, in rev-vdW-DF2, optB88-vdW, BEEF-vdW (2 atoms): 206 s on 8 vCPUs (AMD EPYC).", "single points of a molecule in VASP, in r²SCAN+rVV10 (2 atoms): 183 s on 8 vCPUs (AMD EPYC).", "search over packings with the learned potential PET-MAD-S and D3, 2 runs (71 to 75 atoms): 293 to 380 s each on 16 vCPUs (AMD EPYC).", "rev-vdW-DF2 relaxation in VASP, with the learned potential PET-MAD-S choosing the steps, 10 runs (71 to 146 atoms): 1,095 to 12,159 s each on 32 vCPUs (AMD EPYC, Intel Xeon).", "rev-vdW-DF2 relaxation in VASP, with the learned potential PET-MAD-S choosing the steps, 7 runs (12 to 28 atoms): 500 to 1,298 s each on 16 vCPUs (AMD EPYC).", "single points in VASP, in rev-vdW-DF2, optB88-vdW, BEEF-vdW, 4 runs (71 to 146 atoms): 1,205 to 3,898 s each on 32 vCPUs (AMD EPYC, Intel Xeon).", "single points in VASP, in r²SCAN+rVV10, 6 runs (12 to 146 atoms): 2,351 to 10,784 s each on 32 vCPUs (AMD EPYC, Intel Xeon).", "single points in VASP, in rev-vdW-DF2, with spin, 3 runs (71 to 146 atoms): 590 to 1,298 s each on 32 vCPUs (AMD EPYC, Intel Xeon).", "single points in VASP, in rev-vdW-DF2, optB88-vdW, BEEF-vdW, 4 runs (12 to 28 atoms): 1,012 to 4,192 s each on 16 vCPUs (AMD EPYC, Intel Xeon).", "search over packings with the learned potential PET-MAD-S and D3 (146 atoms): 614 s on 32 vCPUs (Intel Xeon)."]}